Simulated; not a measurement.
{"material": "amorphous As₃₉Ge₁₃S₄₈", "family": "chalcogenide glasses", "design": {"Ge": 13, "As": 39, "Sb": 0, "Si": 0, "Ga": 0, "chalcogens": {"S": 100}}, "nominal_atomic_percent": {"As": 39, "Ge": 13, "S": 48.0}, "method": "One small cell of this glass, which a learned potential quenched from the melt. r²SCAN-D3 in the DFT code relaxed the atoms without spin, in a cell whose volume the potential had set, and HSE06 was run on the result. A gap lies between a cell's highest filled and lowest empty levels at Γ. The gap without tail states leaves about four orbitals per hundred atoms out of each band. The formation energy is from the elements' crystals, with no correction. The quench is many orders of magnitude faster than any real melt's, and the glass has no hydrogen or pores, so a deposited film may be denser or lighter. This composition may crystallise or unmix when it is really melted. In tests r²SCAN-D3 lowered the potential's resting cells by 20 to 75 meV/atom, so the potential's structures are approximate.", "check_against_measurements": "None of these values has been checked against measurements.", "atoms_in_the_cell": {"As": 30, "Ge": 10, "S": 37}, "shows_crystalline_order": false, "formation_energy_ev_per_atom": -0.093, "r2scan_gap_ev": 0.889, "r2scan_gap_without_tail_states_ev": 1.533, "hse06_gap_ev": 1.328, "hse06_gap_without_tail_states_ev": 2.056, "relaxation": {"converged": true, "steps": 25, "energy_change_ev": -1.968, "largest_force_left_ev_per_angstrom": 0.045}, "structure_from_the_learned_potential": {"cubic_cell_side_angstrom": 12.878, "positions_angstrom": {"As": [[1.166, 11.013, 7.065], [8.737, 2.169, 6.467], [3.432, 6.986, 4.152], [11.552, 11.03, 11.032], [1.699, 0.803, 8.63], [2.231, 3.262, 8.777], [9.882, 7.678, 2.392], [1.655, 8.551, 7.228], [11.426, 7.211, 11.891], [10.106, 5.1, 11.823], [7.868, 6.709, 11.993], [6.92, 1.581, 8.07], [11.758, 10.603, 3.767], [11.135, 4.012, 4.726], [4.631, 0.278, 12.383], [10.979, 9.665, 7.582], [8.565, 9.044, 6.918], [5.069, 12.673, 1.923], [9.392, 8.654, 11.769], [7.075, 11.923, 8.295], [8.119, 0.517, 12.556], [2.074, 3.016, 11.295], [11.784, 0.7, 10.994], [11.806, 11.511, 6.129], [8.132, 4.688, 6.735], [6.022, 2.816, 1.938], [4.692, 12.196, 7.148], [1.366, 0.624, 11.112], [2.638, 12.063, 5.386], [5.406, 2.704, 12.381]], "Ge": [[6.93, 7.93, 3.157], [0.802, 8.352, 9.552], [12.147, 2.881, 6.729], [1.791, 10.026, 2.993], [5.821, 7.901, 12.811], [4.077, 7.73, 9.78], [1.254, 4.729, 2.972], [7.364, 6.678, 9.602], [2.999, 7.274, 1.681], [12.171, 3.043, 0.625]], "S": [[8.797, 8.928, 3.962], [10.434, 1.953, 7.902], [3.338, 4.747, 3.823], [12.812, 5.502, 4.603], [10.36, 11.215, 9.105], [5.287, 5.891, 9.318], [1.093, 6.149, 1.265], [0.202, 8.759, 3.954], [10.459, 4.423, 1.077], [0.046, 3.924, 11.584], [2.46, 9.348, 0.99], [7.536, 2.519, 11.687], [5.023, 9.202, 11.187], [4.544, 6.168, 0.49], [3.549, 10.256, 4.364], [7.212, 0.799, 1.936], [11.448, 0.944, 0.325], [9.95, 5.6, 5.789], [3.77, 8.987, 7.922], [2.175, 6.999, 10.698], [5.313, 1.4, 6.503], [8.832, 5.167, 8.839], [11.689, 7.31, 9.655], [8.084, 6.272, 2.191], [3.751, 12.823, 9.107], [6.497, 12.138, 11.651], [0.763, 2.669, 2.271], [9.508, 9.421, 0.964], [4.216, 1.709, 2.706], [0.549, 11.864, 2.837], [5.925, 9.292, 1.699], [7.96, 11.185, 6.37], [0.796, 10.446, 10.416], [0.696, 1.5, 5.937], [7.554, 8.838, 8.955], [5.637, 7.045, 4.735], [0.244, 4.213, 8.281]]}}, "structure_relaxed_by_dft": {"cubic_cell_side_angstrom": 12.878, "positions_angstrom": {"As": [[0.821, 11.105, 7.188], [8.635, 2.431, 5.994], [3.502, 7.124, 4.309], [11.51, 10.949, 11.246], [1.802, 0.744, 8.959], [2.009, 3.232, 8.956], [9.819, 7.381, 2.602], [1.459, 8.663, 7.104], [11.521, 6.756, 11.762], [10.204, 4.681, 11.619], [8.008, 6.185, 11.968], [6.722, 1.707, 7.413], [11.505, 10.804, 3.958], [11.445, 4.119, 5.011], [5.1, 0.042, 12.232], [10.777, 9.787, 7.885], [8.486, 8.97, 7.139], [5.743, 0.31, 1.755], [9.505, 8.181, 11.854], [6.864, 12.083, 7.95], [8.608, 0.343, 12.11], [2.273, 2.863, 11.444], [11.993, 0.621, 11.299], [11.461, 11.595, 6.319], [8.125, 4.931, 6.391], [6.484, 3.245, 0.733], [4.522, 12.386, 6.964], [1.58, 0.48, 11.436], [2.045, 12.186, 5.379], [5.764, 2.327, 11.399]], "Ge": [[6.86, 8.01, 3.144], [0.554, 8.3, 9.393], [12.016, 2.651, 6.934], [1.541, 9.969, 3.112], [5.888, 7.939, 12.643], [3.878, 7.921, 9.781], [1.462, 4.816, 3.396], [7.289, 6.643, 9.627], [3.088, 7.416, 1.835], [12.372, 3.099, 0.87]], "S": [[8.774, 8.849, 4.021], [10.004, 1.826, 7.652], [3.629, 4.857, 3.916], [0.445, 5.303, 5.334], [10.342, 11.46, 9.325], [5.13, 6.092, 9.401], [1.049, 6.407, 1.922], [12.643, 8.836, 3.925], [10.464, 4.308, 1.01], [0.502, 4.096, 12.058], [2.225, 9.408, 1.095], [7.921, 1.995, 10.806], [4.561, 9.356, 11.307], [4.344, 6.301, 0.393], [3.244, 10.294, 4.444], [7.791, 1.339, 1.31], [11.842, 0.921, 0.675], [10.124, 5.801, 5.777], [3.542, 9.144, 7.908], [1.998, 6.883, 10.346], [5.105, 1.398, 5.854], [8.46, 5.006, 8.639], [11.554, 7.115, 9.516], [7.875, 6.192, 2.333], [3.989, 0.143, 9.065], [6.955, 11.764, 11.797], [0.802, 2.81, 2.668], [9.551, 9.016, 1.034], [4.82, 2.365, 1.996], [0.529, 12.026, 3.392], [5.76, 9.267, 1.725], [7.719, 10.953, 6.226], [0.661, 10.257, 10.576], [0.812, 1.544, 6.026], [7.412, 8.877, 9.11], [5.615, 7.534, 4.924], [12.624, 3.433, 8.943]]}}, "run_times": ["a learned potential's quench at 0.5 K/ps in LAMMPS, 4 melts to a run, 4 runs (400 atoms): 6,453 to 6,578 s each on 4 vCPUs (AMD EPYC).", "a learned potential's quench of 6 small cells in LAMMPS (82 atoms): 279 s on 4 vCPUs (AMD EPYC).", "r²SCAN-D3 relaxation, 6 runs (77 to 83 atoms): 130 to 197 s each on 16 vCPUs (AMD EPYC, Intel Xeon).", "r²SCAN-D3 single point, 6 runs (77 to 83 atoms): 6 to 21 s each on 16 vCPUs (AMD EPYC, Intel Xeon).", "HSE06 single point, 6 runs (77 to 83 atoms): 21 to 73 s each on 16 vCPUs (AMD EPYC, Intel Xeon)."]}